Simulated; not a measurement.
{"property": "local vibrational modes of a defect", "host": "silicon", "formula": "Si", "defect": "Al on a site of Si paired with an interstitial Li", "symbol": "Al_Si–Li_i", "charge": "0", "space_group_of_the_host": "Fd-3m", "series": ["Local modes of Al on a site of Si paired with another defect, in silicon", "Local modes of Al_Si–Li_i in silicon, by charge", "Local modes of Al_Si–Li_i(0) across hosts"], "method": "Every value is calculated by DFT, and not measured, in the plane-wave PAW program VASP 6.6.1, and is in the meta-GGA r²SCAN unless it's under another method's name. The cell has 216 sites, on the lattice of r²SCAN in our DFT code, with one mean-value k-point, a cutoff of 500 eV and the PAW files Al, Li_sv_GW and Si. Each run began with a rough one in PBEsol. The form and spin that it starts from were the lowest at this charge in HSE06, in a search of many sites, shapes and spins in our DFT code, on an earlier build, in which this charge is stable for some Fermi levels. That leaves out states whose carrier spreads into the host's bands. Such a search misses a lower form in about 4% of cases. r²SCAN relaxed that start, and moved each light atom (Li#2 and Al#1) by ±0.02 Å along three axes. The other force constants began as the perfect supercell's in r²SCAN, with guessed springs for new bonds. Those that a local mode needs were then calculated, by further moves along it, until at least 95% of it lay along calculated moves. That analysis is by our own code. To compare methods, r²SCAN, the screened hybrid HSE06 and the GGAs PBEsol and RPBE were each set to relax the defect in a cell of 64 sites with one k-point, and to move it there along the highest of those modes, up to three (only the highest of a degenerate set), allowing for a small change in their shape. All keep that one lattice. Each method's own would change its values. There is no dispersion term, spin–orbit coupling, temperature or zero-point expansion of the lattice.", "lab_check": "For modes of heavier atoms, r²SCAN passed a check against 45 measured lines in semiconductors, with none in an oxide. It found no mode for one. Its harmonic values of the rest were 2.0% off on average and 9% at worst, and its changes between defects in one host were 8% off, with the right sign in 269 of the 270 that were over 3%. HSE06 was about 2% off, and PBEsol and RPBE 3 to 4% too low. Over both H and heavier atoms, 45 isotope shifts were 4.6% off. Most of the measured lines were read in abstracts, reviews and tables, and no mode in a gap of the host's bands was among them.", "known_error": "In four defects in silicon, a 2×2×2 k-mesh changed the local modes in this cell by at most 1.3%. But it changed the two of H beside Pt by 6% and 25%, and H beside Ag didn't converge on it, so a defect with a deep level and a soft bond can be much further off. Harder PAW files at 950 eV changed 115 defects' modes by 0.5% on average and 7% at most. Moving every atom changed three defects' by at most 0.2%. A mode near a band's edge can count as local in one cell and not in another, and one can be missed if it's weakly localised, above all in a gap, or if it lies mostly on a displaced neighbour. Under 1,000 cm⁻¹ HSE06's values, which come from its forces, are now and then rough. ", "definitions": "A local mode here lies outside the perfect crystal's phonon bands (over 1% above their top, or in a gap and 2.5% clear of them), and has at least 30% of its kinetic energy on the light atoms and their neighbours. The defect's other atoms may have modes of their own, which are given apart, and only where they were calculated and lie over 2% above the bands. The point group is that of the atoms within about 3 Å of the defect, to 0.05 Å. Modes that it makes degenerate are given as one, at their mean, since the cell's shape and its k-points can split them, and can lower the point group too. Wavenumbers are harmonic unless they're called anharmonic, and are for each element's commonest isotope. Whether a mode shows in infrared absorption or Raman scattering isn't calculated. A light atom's force constants and own wavenumbers are with every other atom held, along its three principal axes, and aren't lines of a spectrum. Its quartiles are those of the wavenumbers among which its kinetic energy along that axis is shared once all atoms move. Inside the host's bands these are rough, since they rest mostly on the perfect crystal's force constants, and are no sharp lines. A small v is a vacancy.", "notes": ["HSE06 has no value for a mode that may mix strongly with others in that method, or that it found unstable."], "structure_in_r²SCAN": {"shape": "One Al lies on a 4-fold site of Si, with 4 Si at 2.37 to 2.47 Å and 1 Li at 2.44 Å. One Li lies between the sites, with 1 Al at 2.44 Å and 9 Si at 2.48 to 2.78 Å. Those two atoms are 2.44 Å apart.", "point_group": "C3v", "atoms_Å": {"Al#1": "0.000 0.000 0.000", "Li#2": "-1.410 1.410 1.411", "Si#3": "1.368 -1.373 -1.367", "Si#4": "-1.483 1.478 -1.296", "Si#5": "1.296 1.479 1.484", "Si#6": "-1.482 -1.300 1.481", "Si#7": "-0.039 2.869 2.872", "Si#8": "-2.871 2.867 0.038", "Si#9": "-2.872 0.033 2.871", "Si#10": "-1.456 4.187 1.454", "Si#11": "-1.456 1.450 4.190", "Si#12": "-4.191 1.451 1.455"}, "largest_force_left_eV/Å": 0.005}, "electrons_in_r²SCAN": {"net_spin_μB": 0, "least_gap_within_one_spin_at_the_k_point_eV": 1.08, "energies_of_other_net_spins_above_it_unrelaxed_with_64_sites_and_one_k_point_eV": {"2 μB": 1.23}}, "top_of_the_host's_phonon_bands_in_r²SCAN": "519 cm⁻¹, from the force constants of a perfect cell of 216 sites.", "local_modes": [{"r²SCAN_wavenumber_cm⁻¹": 532, "degeneracy": 1, "lies": "2% above the host's phonon bands", "motion": "It's shared by Al#1 and Li#2.", "shares_of_its_kinetic_energy": {"Al#1": 0.38, "Li#2": 0.18, "Si#3": 0.16, "Si#7": 0.06, "Si#8": 0.02, "Si#5": 0.02}, "moves_for_a_longest_of_1": {"Al#1": "0.42 -0.44 -0.42", "Li#2": "-0.48 0.65 0.59", "Si#3": "-0.25 0.30 0.27", "Si#4": "-0.11 0.11 -0.04", "Si#5": "0.02 0.12 0.13", "Si#6": "-0.09 -0.05 0.09", "Si#7": "-0.14 -0.17 -0.18", "Si#8": "0.11 -0.12 0.09", "Si#9": "0.08 0.06 -0.08"}, "changes_of_bonds_with_those_moves": {"Al#1–Li#2": 1.73, "Li#2–Si#7": -0.74, "Li#2–Si#8": -0.52, "Li#2–Si#9": -0.4, "Li#2–Si#5": 0.47, "Li#2–Si#4": 0.61, "Li#2–Si#6": 0.67, "Li#2–Si#10": -0.7, "Li#2–Si#11": -0.64, "Li#2–Si#12": -0.53, "Al#1–Si#3": -1.21, "Al#1–Si#4": 0.45, "Al#1–Si#5": 0.45, "Al#1–Si#6": 0.42}, "direction_of_Al#1's_move": "1° from a ⟨111⟩ direction", "isotopes_in_r²SCAN": [{"change": "⁶Li in place of ⁷Li at Li#2", "wavenumber_cm⁻¹": 542, "shift_cm⁻¹": 9.7}, {"change": "³⁰Si in place of ²⁸Si at Si#3", "wavenumber_cm⁻¹": 529, "shift_cm⁻¹": -2.5}], "by_method_with_64_sites_and_one_k_point_cm⁻¹": {"r²SCAN": 544, "PBEsol": 531, "RPBE": 540}, "methods'_range_as_%_of_their_mean": 2.4}], "light_atoms_in_r²SCAN": [{"atom": "Li#2", "neighbours_Å": {"Al#1": 2.443, "Si#7": 2.478, "Si#8": 2.479, "Si#9": 2.482, "Si#5": 2.708, "Si#4": 2.71, "Si#6": 2.711, "Si#10": 2.778, "Si#11": 2.779, "Si#12": 2.781}, "principal_axes": [{"axis": "-0.51 0.63 0.58", "force_constant_eV/Å²": 4.34, "own_wavenumber_cm⁻¹": 410, "quartiles_cm⁻¹": [360, 400, 440]}, {"axis": "0.24 -0.55 0.80", "force_constant_eV/Å²": 3.73, "own_wavenumber_cm⁻¹": 380, "quartiles_cm⁻¹": [320, 360, 410]}, {"axis": "0.83 0.55 0.12", "force_constant_eV/Å²": 3.67, "own_wavenumber_cm⁻¹": 377, "quartiles_cm⁻¹": [320, 360, 410]}]}, {"atom": "Al#1", "neighbours_Å": {"Si#3": 2.372, "Li#2": 2.443, "Si#4": 2.463, "Si#5": 2.464, "Si#6": 2.466}, "principal_axes": [{"axis": "-0.57 0.59 0.57", "force_constant_eV/Å²": 17.0, "own_wavenumber_cm⁻¹": 414, "quartiles_cm⁻¹": [190, 490, 530]}, {"axis": "0.70 -0.02 0.72", "force_constant_eV/Å²": 9.06, "own_wavenumber_cm⁻¹": 302, "quartiles_cm⁻¹": [150, 290, 410]}, {"axis": "-0.43 -0.81 0.40", "force_constant_eV/Å²": 8.9, "own_wavenumber_cm⁻¹": 299, "quartiles_cm⁻¹": [150, 290, 410]}]}], "bonds_by_method_with_64_sites_and_one_k_point_Å": {"Li#2–Al#1": {"r²SCAN": 2.437, "HSE06": 2.435, "PBEsol": 2.45, "RPBE": 2.446}, "mean from Al#1 to Si#3, Si#4, Si#5 and Si#6": {"r²SCAN": 2.434, "HSE06": 2.435, "PBEsol": 2.435, "RPBE": 2.433}}, "host_crystal": {"primitive_cell_Å": ["0.0000 2.7221 -2.7221", "-2.7221 -2.7221 0.0000", "0.0000 2.7221 2.7221"], "supercell_matrices": {"216 sites": [[-3, -6, -3], [-3, 0, 3], [-3, 0, -3]], "64 sites": [[-2, -4, -2], [-2, 0, 2], [-2, 0, -2]]}}, "run_times": ["r²SCAN relaxation, force constants and local modes, in VASP, in the main cell (217 atoms): 12,643 s on 32 vCPUs (AMD EPYC).", "r²SCAN relaxation and displacements, in VASP, in the small cell (65 atoms): 262 s on 16 vCPUs (AMD EPYC).", "HSE06 relaxation and displacements, in VASP, in the small cell (65 atoms): 871 s on 16 vCPUs (AMD EPYC).", "PBEsol relaxation and displacements, in VASP, in the small cell (65 atoms): 55 s on 16 vCPUs (AMD EPYC).", "RPBE relaxation and displacements, in VASP, in the small cell (65 atoms): 58 s on 16 vCPUs (AMD EPYC).", "r²SCAN single point at another spin, in VASP, in the small cell (65 atoms): 56 s on 16 vCPUs (AMD EPYC)."]}